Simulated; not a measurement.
{"property": "ideal shear strength", "host": "GaSb", "host_structure": "zinc-blende", "load": "shear on (1 1 1) along [1 1 -2]", "hydrostatic_pressure_GPa": 4, "series": ["The ideal strength of zinc-blende GaSb in shear on (1 1 1) along [1 1 -2], by pressure"], "definition": "The crystal's (1 1 1) planes, whose normal is z, are sheared evenly towards [1 1 -2], which is x, with its atoms and the other five stresses relaxed. The pressure, which is negative in tension, is applied first and kept. Strains are from that state, and stresses are beyond it. The ideal strength is the first peak of the true stress against the engineering strain, along a path that keeps the cell's periodicity and the symmetry that the load leaves. It is an upper bound for a crystal with no defects, and real ones usually fail far below it.", "method": "r²SCAN, PBEsol and RPBE each relaxed the crystal and followed its own path, in VASP 6.6.1 (a patched build), in a cell of 2 atoms with 4,096 k-points and Gaussian smearing of 0.1 eV. All values are from plane waves to 600 eV and the PAW datasets Ga_h and Sb_d_GW. Stresses were corrected for the basis's Pulay stress. An optimiser of ours relaxed whatever the load's symmetry leaves free, until what was left should change the stress by about 1% or 0.02 GPa, though a point, even the peak, can be some 6% high where the crystal is about to give way. The highest point was then nudged, within that symmetry, and relaxed again more tightly. A fall of under 2% or 0.03 GPa isn't counted as a peak. The peak is the highest calculated point, so its strain can be off by half a step, and its stress can be about 2% low. HSE06 is a single point at r²SCAN's peak, on 125 k-points. Its stress is the slope of its energy along that path, with r²SCAN's change to the finer mesh added, so it only estimates its own peak. The runs had no spin, and at the highest stress a start from parallel moments found no lower state. r²SCAN's path was tested near its highest stress, and further back if it was unstable there. The test took the phonons by finite displacements (Phonopy), at the 4 wavevectors of a supercell of 8 atoms with 168 k-points, and long waves in every direction from the elastic constants under that stress. It misses instabilities at other wavevectors, and any that has healed by that strain. Wavevectors are in the conventional cell's reciprocal vectors. Gaps are those on the k-mesh. There is no spin–orbit coupling, zero-point motion or temperature.", "known_errors": "Values of this sort haven't been checked against measurements. In a sample of cases, a finer k-mesh with less smearing moved most peaks by under 1%, but several metals' by up to 7%. Where a curve pauses, the mesh can also decide whether that pause counts as the first peak, and so change the value severalfold. Single points in a second code, our DFT code, on the same structures gave most peak stresses within 2%, and all over 1 GPa within 6%. Where PBEsol's peak was estimated in the same way as HSE06's, as a test, it missed that functional's own by 1% at the median, but by over 10% in a few cases.", "doubts": ["Some of these results are doubtful; see the notes after them."], "peak_stress_GPa": {"r2SCAN": 3.67, "PBEsol": 2.73, "RPBE": 3.03, "HSE06": 4.4}, "agreement": "The methods span 1.67 GPa, or 48% of their mean size.", "strain_at_the_peak_percent": {"r2SCAN": 26.3, "PBEsol": 21.0, "RPBE": 21.0}, "how_the_path_ends": {"r2SCAN, PBEsol and RPBE": "The stress passes through a smooth peak."}, "earlier_instability": "In r²SCAN no tested phonon or long wave is clearly unstable at a strain of 21.0%, where the stress is 99% of its highest.", "unstrained_crystal": {"space_group": "F-43m (216)", "conventional_cell_to_which_the_indices_refer": {"r2SCAN": {"a_ang": 6.005}, "PBEsol": {"a_ang": 5.98}, "RPBE": {"a_ang": 6.115}}, "structure_r2SCAN": {"cell_ang": [[-1.226, 2.123, 3.467], [-1.226, -2.123, 3.467], [2.451, 0.0, 3.467]], "atoms_ang": ["Ga 0.000 0.000 0.000", "Sb 0.000 0.000 2.600"]}}, "path_r2SCAN": {"columns": ["strain_percent", "stress_GPa", "enthalpy_meV_per_atom", "volume_change_percent", "strain_along_z_percent", "the_Ga–Sb_bond_that_stretches_most_ang", "gap_eV"], "rows": ["0.0 | 0.0 | 0.0 | 0.0 | 0.0 | 2.6 | 0.82", "1.4 | 0.41 | 0.5 | 0.0 | 0.0 | 2.602 | 0.74", "3.5 | 0.98 | 3.0 | 0.0 | 0.0 | 2.606 | 0.62", "7.0 | 1.84 | 11.5 | -0.1 | 0.1 | 2.613 | 0.4", "10.5 | 2.54 | 24.7 | -0.2 | 0.1 | 2.619 | 0.12", "14.0 | 3.08 | 41.8 | -0.4 | 0.1 | 2.626 | 0.0", "17.5 | 3.45 | 61.7 | -0.7 | 0.1 | 2.631 | 0.0", "21.0 | 3.62 | 83.5 | -1.1 | 0.0 | 2.636 | 0.0", "24.5 | 3.65 | 105.8 | -1.6 | -0.3 | 2.64 | 0.0", "26.3 | 3.67 | 117.7 | -2.0 | -0.4 | 2.643 | 0.0", "28.0 | 3.66 | 128.5 | -2.3 | -0.5 | 2.646 | 0.0", "29.8 | 3.6 | 139.8 | -2.6 | -0.7 | 2.648 | 0.0", "31.5 | 3.5 | 150.9 | -3.0 | -0.9 | 2.651 | 0.0"]}, "tests_of_stability_r2SCAN": {"columns": ["strain_percent", "lowest_phonon", "stiffness_of_the_softest_long_wave_GPa"], "rows": ["21.0 | 1.33 THz at q = (0, 0, 1) | 3.0"]}, "path_PBEsol_strain_percent_and_stress_GPa": "0.0 0.0; 1.4 0.36; 3.5 0.87; 7.0 1.61; 10.5 2.19; 14.0 2.56; 17.5 2.73; 21.0 2.73; 24.5 2.7; 28.0 2.5", "path_RPBE_strain_percent_and_stress_GPa": "0.0 0.0; 1.4 0.35; 3.5 0.82; 7.0 1.54; 10.5 2.13; 14.0 2.59; 17.5 2.9; 21.0 3.03; 24.5 3.01; 28.0 2.92", "at_the_highest_stress_r2SCAN": {"space_group": "Cm (8)", "stresses_xx_yy_zz_yz_xz_xy_GPa_tension_positive": [0.0, -0.01, 0.0, 0.0, 3.67, 0.0], "bonds_in_the_cell_with_their_lengths_unstrained_and_here_ang": ["2 Ga–Sb: 2.60 to 2.64", "2 Ga–Sb: 2.60 to 2.59"], "structure": {"cell_ang": [[-0.248, 2.205, 3.454], [-0.248, -2.205, 3.454], [3.235, 0.0, 3.454]], "atoms_ang": ["Ga -0.037 0.000 0.031", "Sb 0.722 0.000 2.560"]}}, "gaps_there_on_HSE06's_mesh_eV": {"HSE06": 0.0, "r2SCAN": 0.0}, "notes_on_the_results": {"doubts": ["HSE06's estimate is rough, since on its coarser k-mesh the same estimate of r²SCAN's own stress is 19% off."]}, "run_times": ["r²SCAN relaxation of the crystal, in VASP, 2 runs (2 atoms): 197 to 235 s each on 16 vCPUs (AMD EPYC).", "r²SCAN relaxations along the path, in VASP, 4 runs (2 atoms): 1,230 to 1,553 s each on 16 vCPUs (AMD EPYC).", "r²SCAN single point at the peak, and a trial of moments, in VASP (2 atoms): 1,480 s on 16 vCPUs (AMD EPYC).", "HSE06 single point at the peak, in VASP (2 atoms): 1,404 s on 32 vCPUs (AMD EPYC).", "r²SCAN single point at the peak, in VASP (2 atoms): 32 s on 16 vCPUs (AMD EPYC).", "r²SCAN phonons and stiffness of the unstrained crystal, in VASP (32 atoms): 6,868 s on 32 vCPUs (Intel Xeon).", "r²SCAN phonons and stiffness of the strained crystal, in VASP (8 atoms): 4,695 s on 32 vCPUs (Intel Xeon).", "PBEsol relaxation of the crystal, in VASP (2 atoms): 47 s on 16 vCPUs (AMD EPYC).", "PBEsol relaxations along the path, in VASP, 2 runs (2 atoms): 351 to 1,313 s each on 16 vCPUs (AMD EPYC, Intel Xeon).", "RPBE relaxation of the crystal, in VASP (2 atoms): 52 s on 16 vCPUs (AMD EPYC).", "RPBE relaxations along the path, in VASP (2 atoms): 943 s on 16 vCPUs (AMD EPYC)."]}